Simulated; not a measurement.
{"film": "Ir", "about": "The clean faces of a conductor for atomic layer deposition.", "method": "Plane-wave PAW DFT, with no Hubbard U or spin–orbit coupling. rev-vdW-DF2 made the structures, and the other functionals are single points on those. Each energy had a search for lower electronic states, and is extrapolated to no smearing. optB88-vdW is close kin to rev-vdW-DF2, so their agreement shows little, and RPBE has no dispersion, which leaves layered and molecular crystals strained or unbound. Each slab is at least 12 Å thick, with the same ending on both sides and its middle held, and was shaken and relaxed in the face's smallest cell, so no larger reconstruction was searched. optB88-vdW and RPBE have spin on a slab only where rev-vdW-DF2 found a moment. Only the close-packed face and one stepped face were tried. The indices are those of a cell with sides of 3.859, 3.859 and 3.859 Å.", "lab_check": "These surface energies and work functions haven't been checked against measurements.", "crystal_in_rev-vdW-DF2": {"space_group": "Fm-3m (225)", "cell_of_the_indices": {"a_Å": 3.859, "b_Å": 3.859, "c_Å": 3.859, "alpha": 90.0, "beta": 90.0, "gamma": 90.0}}, "faces": [{"face": "(111)", "outer_planes_as_cut_with_their_depths_in_Å": "Ir 0.0; Ir 2.2; Ir 4.5; Ir 6.7", "cell_in_Å²": 6.4, "surface_energy_in_J/m²": {"rev-vdW-DF2": 2.63, "r²SCAN+rVV10": 2.97, "optB88-vdW": 2.44, "RPBE": 2.02}, "work_function_in_eV": {"rev-vdW-DF2": 5.74, "r²SCAN+rVV10": 5.62, "optB88-vdW": 5.74, "RPBE": 5.33}, "largest_move_in_rev-vdW-DF2_in_Å": 0.05}, {"face": "(211)", "outer_planes_as_cut_with_their_depths_in_Å": "Ir 0.0; Ir 0.8; Ir 1.6; Ir 2.4", "cell_in_Å²": 18.2, "surface_energy_in_J/m²": {"rev-vdW-DF2": 3.09, "r²SCAN+rVV10": 3.47, "optB88-vdW": 2.88, "RPBE": 2.47}, "work_function_in_eV": {"rev-vdW-DF2": 5.51, "r²SCAN+rVV10": 5.37, "optB88-vdW": 5.53, "RPBE": 5.1}, "largest_move_in_rev-vdW-DF2_in_Å": 0.18}], "lowest": {"rev-vdW-DF2": "(111)", "r²SCAN+rVV10": "(111)", "optB88-vdW": "(111)", "RPBE": "(111)"}, "lowest_slab_in_rev-vdW-DF2": {"cell": {"a_Å": 2.729, "b_Å": 2.729, "c_Å": 27.0, "alpha": 90.0, "beta": 90.0, "gamma": 120.0}, "fractional_positions": "Ir 0.3343 0.6654 0.2241; Ir 0.6676 0.3323 0.3049; Ir 0.0006 0.9994 0.3870; Ir 0.3333 0.6667 0.4698; Ir 0.6661 0.3332 0.5526; Ir 0.9991 0.9997 0.6346; Ir 0.3323 0.6664 0.7155"}, "run_times": ["rev-vdW-DF2 relaxation of a slab, 2 runs (7 to 17 atoms): 14 to 28 s each on 16 vCPUs (AMD EPYC).", "rev-vdW-DF2 single point, with a search for lower electronic states, 2 runs (7 to 17 atoms): 25 to 76 s each on 16 vCPUs (AMD EPYC).", "r²SCAN+rVV10 single point, with a search for lower electronic states, 2 runs (7 to 17 atoms): 49 to 144 s each on 16 vCPUs (AMD EPYC).", "optB88-vdW single point, with a search for lower electronic states, 2 runs (7 to 17 atoms): 12 to 18 s each on 16 vCPUs (AMD EPYC).", "RPBE single point, with a search for lower electronic states, 2 runs (7 to 17 atoms): 6 to 12 s each on 16 vCPUs (AMD EPYC)."]}